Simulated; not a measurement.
{"series": "Pairs of an interstitial H with a defect on a site of N in zinc-blende BN, at the charge 0", "what_changes": "the partner", "about": "These values are gathered from the members' own records, and the series may have further members that aren't given here. A pair of members is compared in the methods that have both. The methods disagree on it if two put it in opposite orders, each by more than any stated margin, and it's otherwise too close to tell if one is within that margin. Signs are counted likewise. A percentage is null where the mean size is within the margin. Agreement between methods doesn't show that they're right.", "quantities": [{"quantity": "the relaxation volume, in Å³", "methods_and_checks": ["Plane-wave PAW DFT, from supercells' stresses, with each method on its own lattice. Against measurements, and as a share of their mean size, HSE06 missed the volumes of 12 dopants in Si, Ge, GaAs and diamond by 20% on average, the pressure shifts of 16 levels in Si, Ge, GaAs and InP by 19%, and the traceless dipoles of 6 defects in Si and diamond by 26%, with every clear sign right. Most of those levels' shifts are largely the band's own. No other host was checked, and so no oxide or nitride."], "members": [{"member": "C on a site of N", "HSE06": 3.8, "DD-r²SCAN": 3.8, "r²SCAN": 3.9}, {"member": "O on a site of N", "HSE06": 4.6, "DD-r²SCAN": 4.6, "r²SCAN": 4.7}, {"member": "S on a site of N", "HSE06": 12.8, "DD-r²SCAN": 12.9, "r²SCAN": 13.1}, {"member": "a vacancy of N", "HSE06": 1.4, "DD-r²SCAN": 1.5, "r²SCAN": 1.6}], "agreement": {"margin": 0.7, "all methods": {"on_each_member's_sign": {"agree": 4, "disagree": 0}, "on_each_pair's_order": {"agree": 6, "disagree": 0}}, "DD-r²SCAN against HSE06": {"on_each_member's_sign": {"agree": 4, "disagree": 0}, "on_each_pair's_order": {"agree": 6, "disagree": 0}, "mean_difference": 0.05, "mean_absolute_difference_as_percent_of_the_mean_size": 0.9, "mean_absolute_difference_in_changes_between_members_as_percent_of_their_mean_size": 1.1}, "r²SCAN against HSE06": {"on_each_member's_sign": {"agree": 4, "disagree": 0}, "on_each_pair's_order": {"agree": 6, "disagree": 0}, "mean_difference": 0.175, "mean_absolute_difference_as_percent_of_the_mean_size": 3.1, "mean_absolute_difference_in_changes_between_members_as_percent_of_their_mean_size": 2.0}}}]}